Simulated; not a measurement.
{"formula": "AuInCr4S8", "space_group": "F-43m", "property": "surface energy and band edges", "of": {"face": "(1 1 1)", "terminations": ["Cr, with Au at 0.67 Å beneath it as cut", "In, with 3 S at 0.82 Å beneath it as cut"]}, "method": {"name": "r²SCAN on a slab", "program": "dft"}, "notes": ["The cut breaks 6.6 Cr–S (2.46 Å), 2.2 Au–S (2.45 Å) and 2.2 In–S (2.46 Å) bonds per nm², for the two new faces together.", "The slab's two sides differ, so its energy and stress are their means, and any pair of numbers is in the order of the terminations.", "The slab is bare and stoichiometric. A learned potential (PET-OMat) chose its cut.", "The values leave out spin–orbit coupling.", "The remaining notes are on the crystal's structure and ground state.", "r²SCAN can choose the wrong magnetic order, or give one to a crystal that really has none."], "caution": "Some of these results are doubtful; see the notes after them.", "structure": {"cell": {"a": 10.216}, "sites": [["Au", "4a", 0, 0, 0], ["In", "4c", 0.25, 0.25, 0.25], ["Cr", "16e", 0.6288, 0.6288, 0.6288], ["S", "16e", 0.3891, 0.3891, 0.3891], ["S", "16e", 0.8614, 0.8614, 0.8614]], "relaxed_in": "r²SCAN", "starting_structure": "a guess, made by putting other elements into another crystal's structure, and relaxing or resizing it with learned potentials", "slab": {"atoms": 42, "thickness_A": 17.7, "surface_cell": {"a": 7.22, "b": 7.22, "gamma": 120.0}}}, "values": {"mean_surface_energy_J_per_m2": null, "ionisation_energy_eV": null, "electron_affinity_eV": null}, "ground_state": {"method": "r²SCAN", "program": "dft", "energy_above_hull_meV_per_atom": 0, "magnetic_order": "ferromagnetic"}, "notes_on_the_results": {"notes": ["Those differ slightly, which adds to the error of any difference between the runs, and can by itself fail a check.", "As cut, the slab seems to have an electric field inside, from a polar cut or from charge that passes between its sides, and it wasn't relaxed. Another termination of this face needn't have one. Such a field tilts a slab's levels, and makes its energy depend on its thickness. So its figures are unreliable, and none is given as a value.", "The remaining notes are on the crystal's structure and ground state.", "The gap depends on the magnetic order: on the k-points of the final runs in r²SCAN, an order with opposed spins at +5.5 meV per Cr has a gap about 0.8 eV wider than the given order's.", "Without a U, the gap in r²SCAN of a compound with moments on an open d shell can be several times too narrow."], "on_the_method": {"known_error": "None applies, since it gives no value."}}, "run_times": {"this_property": ["The learned potential PET-OMat, first guess at the structure, which DFT may not use (14 atoms): 10 s on 4 vCPUs (AMD EPYC).", "The learned potential PET-OMat, screening and relaxations of candidate slabs, 3 runs (at most 96 atoms): from 60 s (1 face) to 2.4 min (7 faces) on 16 vCPUs (Intel Xeon), summing to 5.0 min.", "r²SCAN single point, 27 runs (spin-polarised): from 26 s (42 atoms, 16 k-points, cell with vacuum) to 19 min (84 atoms, 40 k-points, cell with vacuum) on 16 vCPUs, summing to 99 min.", "r²SCAN single point, 4 runs (14 atoms, spin-polarised): from 38 s (96 k-points) to 98 s (176 k-points) on 4 vCPUs (AMD EPYC), summing to 4.2 min.", "r²SCAN relaxation in a fixed cell, 8 runs (spin-polarised, cell with vacuum): from 2.0 min (56 atoms, 8 k-points, 6 steps) to 14 min (84 atoms, 15 k-points, 12 steps) on 16 vCPUs (AMD EPYC), summing to 42 min.", "r²SCAN single point with band energies, 3 runs (84 atoms, spin-polarised, cell with vacuum): from 5.5 min (8 k-points, bands at 14 k-points) to 12 min (40 k-points, bands at 17 k-points) on 16 vCPUs (AMD EPYC), summing to 28 min.", "r²SCAN single point with band energies, 2 runs (14 atoms, bands at 1 k-point, spin-polarised): 9 s (3×3×3 k-mesh) and 13 s (4×4×4 k-mesh) on 4 vCPUs (AMD EPYC).", "HSE06 single point, 4 runs (spin-polarised): from 28 s (14 atoms, 3×3×3 k-mesh) to 13 min (56 atoms, 6 k-points, cell with vacuum) on 16 vCPUs (AMD EPYC), summing to 31 min.", "PBEsol+U single point (14 atoms, 2×2×2 k-mesh, spin-polarised): 7 s on 4 vCPUs (AMD EPYC).", "HSE06 single point (14 atoms, 3×3×3 k-mesh, spin-polarised): 41 s on 16 vCPUs (AMD EPYC).", "Together these used 55 vCPU-hours.", "These runs were for 6 cuts of its faces together."]}}